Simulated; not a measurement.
{"material": "Fm-3m ZrO₂(111) on Pnma BaCO₃(001)", "family": "junctions of semiconductors and insulators", "design": {"substrate": "BaCO3", "film": "ZrO2 Fm-3m", "fit": 1}, "method": "One abrupt interface between two stoichiometric slabs in vacuum, at 0 K, with the film strained to the substrate. Each crystal was relaxed beforehand in r²SCAN+rVV10 in VASP. The learned potential PET-MAD ranked its faces and endings, and with D3 chose the arrangement, and but for a ferromagnet set the film's thinning and inner displacements and each slab's far face, which DFT holds as they are. r²SCAN+rVV10 in our DFT code (PAW, 480 eV, dipole correction) relaxed up to 6 Å on each side of the interface, and the same atoms of each slab alone, for up to three pairs of endings. The values are those of the pair with the highest work of separation less what its two cuts cost in the potential. Band edges are those of the unstrained bulk crystals in HSE06, plus any spin–orbit shift from r²SCAN in VASP, lined up by the atoms' potentials in each slab's middle, and followed to the interface along any field there.", "check_against_measurements": {"summary": "The valence offsets were compared with published measurements on 103 pairs, whatever face was measured, and the conduction offsets on 40, many of them derived from measured gaps. They were 0.91 and 0.93 eV off (root mean square). Half of the valence offsets were within 0.38 eV, but 19 missed by over 1 eV, and the worst by 3.9 eV. Sorted afterwards, those with a face that is said to be made neutral by a partly filled plane, or with a warning of a field, did no better than predicting no change, and those with a gap of over 6 eV were about 1.2 eV off. The work and the dipole are unchecked. About a fifth of the library was added after this comparison: most of its magnets, ordered alloys and semimetals, every crystal of over 24 atoms, and those with Pr, Nd or a noble gas.", "properties": {"valence offset": {"bar": "missed, with a mean error in a change of 0.92 eV, against a bar of 0.35 and 1.76 for predicting no change", "least_change_taken_as_resolved": "0.95 eV"}, "conduction offset": {"bar": "missed, with a mean error in a change of 0.70 eV, against a bar of 0.35 and 1.42 for predicting no change", "least_change_taken_as_resolved": "0.95 eV"}}}, "known_limit": "Our DFT code often warns that a k-mesh, which is shifted off Γ, lacks the crystal's symmetry. For 107 bulk crystals with that warning, the HSE06 gaps were within 0.1 eV of VASP's. Its effect on the slabs is untested.", "warnings": ["Nothing tests whether the two crystals would react, or whether this interface could be grown. Other faces, endings or oxygen contents can give very different values."], "substrate": {"formula": "BaCO3", "space_group": "Pnma", "lattice_lengths_A": [6.271, 5.323, 8.919], "face": "(001)", "cells_in_the_ending": 1, "outer_planes_before_relaxing": "BaO, O₂ at 0.9 Å, C₂ at 1.5 Å, O₂ at 2.1 Å", "hse06_gap_eV": 6.26, "spin_orbit_coupling_included": true, "bare_ionisation_energy_eV": 5.48, "bare_electron_affinity_eV": -0.79}, "film": {"formula": "ZrO2", "space_group": "Fm-3m", "lattice_lengths_A": [5.081, 5.081, 5.081], "face": "(111)", "cells_in_the_ending": 1, "outer_planes_before_relaxing": "O, Zr at 0.7 Å, O at 1.5 Å, O at 2.9 Å", "hse06_gap_eV": 5.0, "spin_orbit_coupling_included": true, "bare_ionisation_energy_eV": 7.91, "bare_electron_affinity_eV": 2.92}, "fit": "6 cells of ZrO₂(111) on 2 of BaCO₃(001), with [1-21] along [100], in 66.8 Å² and 226 atoms; the film is strained by +0.8% and −1.2% in the plane and +0.4% along its normal", "values": {"valence_offset_eV": -1.81, "conduction_offset_eV": -3.08, "work_of_separation_J_per_m2": 0.34, "shortest_distance_across_A": 2.68, "interface_dipole_eV": 0.62, "alignment": "staggered (type II), with the lower conduction edge in ZrO₂ and the higher valence edge in BaCO₃"}, "standard_errors": {}, "definitions": {"valence_offset_eV": "The film's valence edge less the substrate's.", "conduction_offset_eV": "The film's conduction edge less the substrate's.", "work_of_separation_J_per_m2": "The energy to part the interface into two relaxed slabs, with the film still strained.", "shortest_distance_across_A": "The shortest distance between an atom of the substrate and one of the film.", "interface_dipole_eV": "How far joining raises the film's levels against the substrate's, from where a common vacuum level puts them."}, "search": ["the learned potential PET-MAD, with D3's dispersion, relaxed 32 placings, and has a work of separation of 0.45 J/m² for this one", "BaCO₃ ends, before relaxing and in one cell of its face, in BaO, O₂ at 0.9 Å, C₂ at 1.5 Å, O₂ at 2.1 Å", "ZrO₂ ends, before relaxing and in one cell of its face, in O, Zr at 0.7 Å, O at 1.5 Å, O at 2.9 Å"], "other_endings": [], "bonding": "shortest distance across 2.68 Å (O–Ba, the film's atom first); contacts within 1.17 times their covalent radii and 0.7 Å of both atoms' shortest: O–Ba 4.5 per nm² at 2.68–3.22 Å", "structure": {"cell_A": [[0.0, 6.271, 0.0], [-10.646, 0.0, 0.0], [0.0, 0.0, 56.0]], "symbols": "Ba O O O C C O O O Ba Ba O O O C C O O O Ba Ba O O O C C O O O Ba Ba O O O C C O O O Ba Ba O O O C C O O O Ba Ba O O O C C O O O Ba Ba O O O C C O O O Ba Ba O O O C C O O O Ba Ba O O O C C O O O Ba Ba O O O C C O O O Ba O Zr O O Zr O O Zr O O Zr O O Zr O O Zr O O Zr O O Zr O O Zr O O Zr O O Zr O O Zr O O Zr O O Zr O O Zr O O Zr O O Zr O O Zr O O Zr O O Zr O O Zr O O Zr O O Zr O O Zr O O Zr O O Zr O O Zr O O Zr O O Zr O O Zr O O Zr O O Zr O O Zr O O Zr O O Zr O O Zr O O Zr O O Zr O O Zr O O Zr O O Zr O O Zr O", "substrate_atoms": 100, "positions_from_the_learned_potential_A": [[-3.99, 1.69, 6.86], [-1.33, 0.77, 6.76], [-0.21, 3.61, 7.63], [-2.46, 3.62, 7.63], [-1.33, 0.59, 8.02], [-1.33, 3.67, 8.25], [-0.22, 0.53, 8.68], [-2.44, 0.54, 8.69], [-1.33, 3.78, 9.54], [-3.99, 4.75, 9.66], [-1.33, 1.55, 11.13], [-3.99, 2.55, 11.28], [-5.11, 5.74, 12.03], [-2.87, 5.74, 12.03], [-3.99, 2.61, 12.57], [-3.99, 5.74, 12.67], [-5.11, 2.61, 13.22], [-2.87, 2.61, 13.22], [-3.99, 5.69, 13.97], [-1.33, 4.68, 14.1], [-3.99, 1.59, 15.6], [-1.33, 0.58, 15.73], [-0.21, 3.66, 16.49], [-2.45, 3.66, 16.49], [-1.33, 0.53, 17.03], [-1.33, 3.66, 17.13], [-0.21, 0.53, 17.68], [-2.45, 0.53, 17.68], [-1.33, 3.71, 18.43], [-3.99, 4.73, 18.56], [-1.33, 1.54, 20.06], [-3.99, 2.56, 20.19], [-5.11, 5.74, 20.94], [-2.87, 5.74, 20.94], [-3.99, 2.61, 21.49], [-3.99, 5.74, 21.59], [-5.11, 2.61, 22.13], [-2.87, 2.61, 22.13], [-3.99, 5.69, 22.87], [-1.34, 4.7, 23.08], [-3.98, 1.62, 24.58], [-1.35, 0.62, 24.69], [-0.25, 3.64, 25.42], [-2.48, 3.72, 25.47], [-1.33, 0.56, 26.0], [-1.35, 3.72, 26.12], [-0.19, 0.52, 26.59], [-2.44, 0.55, 26.64], [-1.32, 3.86, 27.38], [-4.0, 4.87, 27.4], [-9.31, 1.69, 6.86], [-6.66, 0.77, 6.76], [-5.53, 3.61, 7.63], [-7.78, 3.62, 7.63], [-6.65, 0.59, 8.02], [-6.66, 3.67, 8.25], [-5.54, 0.53, 8.68], [-7.77, 0.54, 8.69], [-6.66, 3.78, 9.54], [-9.32, 4.75, 9.66], [-6.65, 1.55, 11.13], [-9.32, 2.55, 11.28], [-10.44, 5.74, 12.03], [-8.19, 5.74, 12.03], [-9.31, 2.61, 12.57], [-9.31, 5.74, 12.67], [-10.44, 2.61, 13.22], [-8.19, 2.61, 13.22], [-9.31, 5.69, 13.97], [-6.65, 4.68, 14.1], [-9.31, 1.59, 15.6], [-6.65, 0.58, 15.73], [-5.53, 3.66, 16.49], [-7.77, 3.66, 16.49], [-6.65, 0.53, 17.03], [-6.65, 3.66, 17.13], [-5.53, 0.53, 17.68], [-7.77, 0.53, 17.68], [-6.65, 3.71, 18.43], [-9.31, 4.73, 18.56], [-6.65, 1.54, 20.06], [-9.31, 2.56, 20.19], [-10.44, 5.74, 20.94], [-8.19, 5.74, 20.94], [-9.31, 2.61, 21.49], [-9.31, 5.74, 21.59], [-10.44, 2.61, 22.13], [-8.19, 2.61, 22.13], [-9.32, 5.69, 22.87], [-6.64, 4.69, 23.07], [-9.32, 1.6, 24.54], [-6.61, 0.64, 24.61], [-5.51, 3.7, 25.45], [-7.74, 3.63, 25.39], [-6.65, 0.53, 25.92], [-6.64, 3.69, 26.09], [-5.55, 0.51, 26.57], [-7.79, 0.48, 26.49], [-6.67, 3.81, 27.35], [-9.31, 4.79, 27.24], [-4.27, 5.98, 49.24], [-4.27, 3.81, 48.44], [-6.04, 4.91, 47.69], [-4.27, 3.83, 46.28], [-6.04, 4.88, 45.53], [-4.27, 5.93, 44.8], [-6.05, 4.86, 43.33], [-4.27, 5.91, 42.59], [-4.27, 3.82, 41.86], [-4.27, 5.9, 40.39], [-4.27, 3.82, 39.65], [-6.05, 4.87, 38.91], [-4.27, 3.81, 37.44], [-6.05, 4.86, 36.7], [-4.27, 5.91, 35.97], [-6.05, 4.9, 34.46], [-4.27, 5.92, 33.81], [-4.27, 3.72, 33.08], [-4.26, 5.81, 31.72], [-4.28, 3.88, 30.97], [-5.95, 4.94, 30.0], [-7.82, 5.98, 49.24], [-7.82, 3.81, 48.44], [-9.59, 4.91, 47.69], [-7.82, 3.83, 46.28], [-9.59, 4.88, 45.53], [-7.82, 5.93, 44.8], [-9.59, 4.86, 43.33], [-7.82, 5.91, 42.59], [-7.82, 3.82, 41.86], [-7.82, 5.9, 40.39], [-7.82, 3.82, 39.65], [-9.59, 4.87, 38.91], [-7.82, 3.81, 37.44], [-9.59, 4.86, 36.7], [-7.82, 5.91, 35.97], [-9.59, 4.89, 34.44], [-7.82, 5.91, 33.78], [-7.81, 3.71, 33.05], [-7.81, 5.75, 31.64], [-7.79, 3.81, 30.9], [-9.56, 4.94, 29.92], [-6.04, 2.84, 49.24], [-6.04, 0.67, 48.44], [-7.82, 1.78, 47.69], [-6.05, 0.7, 46.28], [-7.82, 1.74, 45.53], [-6.05, 2.79, 44.8], [-7.82, 1.72, 43.33], [-6.05, 2.77, 42.59], [-6.05, 0.69, 41.86], [-6.05, 2.77, 40.39], [-6.05, 0.68, 39.65], [-7.82, 1.73, 38.91], [-6.05, 0.68, 37.44], [-7.82, 1.73, 36.7], [-6.05, 2.78, 35.97], [-7.83, 1.66, 34.52], [-6.05, 2.73, 33.77], [-6.06, 0.75, 32.95], [-6.04, 2.83, 31.52], [-6.04, 0.64, 30.8], [-7.83, 1.59, 30.11], [-0.72, 5.98, 49.24], [-0.72, 3.81, 48.44], [-2.49, 4.91, 47.69], [-0.72, 3.83, 46.28], [-2.5, 4.88, 45.53], [-0.72, 5.93, 44.8], [-2.5, 4.86, 43.33], [-0.72, 5.91, 42.59], [-0.72, 3.82, 41.86], [-0.72, 5.9, 40.39], [-0.72, 3.82, 39.65], [-2.5, 4.87, 38.91], [-0.72, 3.81, 37.44], [-2.5, 4.86, 36.7], [-0.72, 5.91, 35.97], [-2.49, 4.9, 34.45], [-0.73, 5.91, 33.76], [-0.73, 3.71, 33.04], [-0.73, 5.74, 31.62], [-0.74, 3.79, 30.87], [-2.62, 4.94, 29.96], [-9.59, 2.84, 49.24], [-9.59, 0.67, 48.44], [-0.72, 1.78, 47.69], [-9.59, 0.7, 46.28], [-0.72, 1.74, 45.53], [-9.59, 2.79, 44.8], [-0.72, 1.72, 43.33], [-9.59, 2.77, 42.59], [-9.59, 0.69, 41.86], [-9.59, 2.77, 40.39], [-9.59, 0.68, 39.65], [-0.72, 1.73, 38.91], [-9.59, 0.68, 37.44], [-0.72, 1.73, 36.7], [-9.59, 2.78, 35.97], [-0.71, 1.66, 34.52], [-9.6, 2.75, 33.77], [-9.6, 0.75, 32.92], [-9.59, 2.89, 31.51], [-9.59, 0.64, 30.81], [-0.71, 1.6, 30.13], [-2.49, 2.84, 49.24], [-2.5, 0.67, 48.44], [-4.27, 1.78, 47.69], [-2.5, 0.7, 46.28], [-4.27, 1.74, 45.53], [-2.5, 2.79, 44.8], [-4.27, 1.72, 43.33], [-2.5, 2.77, 42.59], [-2.5, 0.69, 41.86], [-2.5, 2.77, 40.39], [-2.5, 0.68, 39.65], [-4.27, 1.73, 38.91], [-2.5, 0.68, 37.44], [-4.27, 1.73, 36.7], [-2.5, 2.78, 35.97], [-4.27, 1.66, 34.52], [-2.49, 2.74, 33.77], [-2.46, 0.76, 32.95], [-2.51, 2.85, 31.51], [-2.51, 0.65, 30.81], [-4.27, 1.54, 30.07]], "relaxed_positions_A": [[-3.99, 1.69, 6.86], [-1.33, 0.77, 6.76], [-0.21, 3.61, 7.63], [-2.46, 3.62, 7.63], [-1.33, 0.59, 8.02], [-1.33, 3.67, 8.25], [-0.22, 0.53, 8.68], [-2.44, 0.54, 8.69], [-1.33, 3.78, 9.54], [-3.99, 4.75, 9.66], [-1.33, 1.55, 11.13], [-3.99, 2.55, 11.28], [-5.11, 5.74, 12.03], [-2.87, 5.74, 12.03], [-3.99, 2.61, 12.57], [-3.99, 5.74, 12.67], [-5.11, 2.61, 13.22], [-2.87, 2.61, 13.22], [-3.99, 5.69, 13.97], [-1.33, 4.68, 14.1], [-3.99, 1.59, 15.6], [-1.33, 0.58, 15.73], [-0.21, 3.66, 16.49], [-2.45, 3.66, 16.49], [-1.33, 0.53, 17.03], [-1.33, 3.66, 17.13], [-0.21, 0.53, 17.68], [-2.45, 0.53, 17.68], [-1.33, 3.71, 18.43], [-3.99, 4.73, 18.56], [-1.33, 1.54, 20.06], [-3.99, 2.56, 20.19], [-5.11, 5.74, 20.94], [-2.87, 5.74, 20.94], [-3.99, 2.61, 21.49], [-3.99, 5.74, 21.59], [-5.11, 2.61, 22.13], [-2.87, 2.61, 22.13], [-3.99, 5.69, 22.88], [-1.34, 4.69, 23.04], [-3.99, 1.6, 24.52], [-1.36, 0.58, 24.69], [-0.26, 3.61, 25.41], [-2.48, 3.67, 25.47], [-1.34, 0.56, 25.99], [-1.35, 3.68, 26.11], [-0.21, 0.56, 26.6], [-2.45, 0.55, 26.63], [-1.31, 3.81, 27.38], [-4.01, 4.85, 27.27], [-9.31, 1.69, 6.86], [-6.66, 0.77, 6.76], [-5.53, 3.61, 7.63], [-7.78, 3.62, 7.63], [-6.65, 0.59, 8.02], [-6.66, 3.67, 8.25], [-5.54, 0.53, 8.68], [-7.77, 0.54, 8.69], [-6.66, 3.78, 9.54], [-9.32, 4.75, 9.66], [-6.65, 1.55, 11.13], [-9.32, 2.55, 11.28], [-10.44, 5.74, 12.03], [-8.19, 5.74, 12.03], [-9.31, 2.61, 12.57], [-9.31, 5.74, 12.67], [-10.44, 2.61, 13.22], [-8.19, 2.61, 13.22], [-9.31, 5.69, 13.97], [-6.65, 4.68, 14.1], [-9.31, 1.59, 15.6], [-6.65, 0.58, 15.73], [-5.53, 3.66, 16.49], [-7.77, 3.66, 16.49], [-6.65, 0.53, 17.03], [-6.65, 3.66, 17.13], [-5.53, 0.53, 17.68], [-7.77, 0.53, 17.68], [-6.65, 3.71, 18.43], [-9.31, 4.73, 18.56], [-6.65, 1.54, 20.06], [-9.31, 2.56, 20.19], [-10.44, 5.74, 20.94], [-8.19, 5.74, 20.94], [-9.31, 2.61, 21.49], [-9.31, 5.74, 21.59], [-10.44, 2.61, 22.13], [-8.19, 2.61, 22.13], [-9.32, 5.68, 22.88], [-6.64, 4.69, 23.02], [-9.32, 1.59, 24.49], [-6.64, 0.6, 24.66], [-5.52, 3.67, 25.41], [-7.74, 3.62, 25.35], [-6.66, 0.57, 25.96], [-6.65, 3.67, 26.05], [-5.54, 0.56, 26.6], [-7.79, 0.56, 26.57], [-6.68, 3.79, 27.31], [-9.31, 4.82, 27.11], [-4.25, 6.03, 49.07], [-4.25, 3.86, 48.26], [-6.03, 4.97, 47.52], [-4.26, 3.89, 46.11], [-6.03, 4.93, 45.36], [-4.26, 5.98, 44.63], [-6.03, 4.91, 43.16], [-4.26, 5.96, 42.42], [-4.26, 3.88, 41.68], [-4.26, 5.96, 40.22], [-4.26, 3.87, 39.48], [-6.03, 4.92, 38.74], [-4.26, 3.87, 37.27], [-6.03, 4.92, 36.53], [-4.26, 5.97, 35.79], [-6.03, 4.96, 34.29], [-4.26, 5.98, 33.61], [-4.26, 3.78, 32.93], [-4.25, 5.86, 31.54], [-4.26, 3.92, 30.8], [-5.95, 5.0, 29.85], [-7.8, 6.03, 49.07], [-7.8, 3.86, 48.26], [-9.58, 4.97, 47.52], [-7.8, 3.89, 46.11], [-9.58, 4.93, 45.36], [-7.8, 5.98, 44.63], [-9.58, 4.91, 43.16], [-7.8, 5.96, 42.42], [-7.8, 3.88, 41.68], [-7.8, 5.96, 40.22], [-7.8, 3.87, 39.48], [-9.58, 4.92, 38.74], [-7.8, 3.87, 37.27], [-9.58, 4.92, 36.53], [-7.8, 5.97, 35.79], [-9.58, 4.95, 34.27], [-7.8, 5.97, 33.58], [-7.8, 3.77, 32.89], [-7.81, 5.81, 31.47], [-7.78, 3.86, 30.71], [-9.55, 4.98, 29.77], [-6.03, 2.9, 49.07], [-6.03, 0.73, 48.26], [-7.8, 1.83, 47.52], [-6.03, 0.75, 46.11], [-7.8, 1.8, 45.36], [-6.03, 2.84, 44.63], [-7.8, 1.78, 43.16], [-6.03, 2.83, 42.42], [-6.03, 0.74, 41.68], [-6.03, 2.82, 40.22], [-6.03, 0.74, 39.48], [-7.8, 1.79, 38.74], [-6.03, 0.73, 37.27], [-7.8, 1.78, 36.53], [-6.03, 2.83, 35.79], [-7.81, 1.71, 34.35], [-6.04, 2.78, 33.58], [-6.05, 0.8, 32.77], [-6.02, 2.9, 31.37], [-6.02, 0.69, 30.6], [-7.81, 1.66, 29.98], [-0.7, 6.03, 49.07], [-0.71, 3.86, 48.26], [-2.48, 4.97, 47.52], [-0.71, 3.89, 46.11], [-2.48, 4.93, 45.36], [-0.71, 5.98, 44.63], [-2.48, 4.91, 43.16], [-0.71, 5.96, 42.42], [-0.71, 3.88, 41.68], [-0.71, 5.96, 40.22], [-0.71, 3.87, 39.48], [-2.48, 4.92, 38.74], [-0.71, 3.87, 37.27], [-2.48, 4.92, 36.53], [-0.71, 5.97, 35.79], [-2.47, 4.96, 34.28], [-0.71, 5.96, 33.57], [-0.71, 3.77, 32.87], [-0.71, 5.79, 31.44], [-0.73, 3.85, 30.66], [-2.59, 5.01, 29.81], [-9.58, 2.9, 49.07], [-9.58, 0.73, 48.26], [-0.7, 1.83, 47.52], [-9.58, 0.75, 46.11], [-0.71, 1.8, 45.36], [-9.58, 2.84, 44.63], [-0.71, 1.78, 43.16], [-9.58, 2.83, 42.42], [-9.58, 0.74, 41.68], [-9.58, 2.82, 40.22], [-9.58, 0.74, 39.48], [-0.71, 1.79, 38.74], [-9.58, 0.73, 37.27], [-0.71, 1.78, 36.53], [-9.58, 2.83, 35.79], [-0.7, 1.71, 34.35], [-9.59, 2.81, 33.56], [-9.59, 0.81, 32.75], [-9.58, 2.95, 31.34], [-9.58, 0.69, 30.64], [-0.7, 1.66, 29.99], [-2.48, 2.9, 49.07], [-2.48, 0.73, 48.26], [-4.25, 1.83, 47.52], [-2.48, 0.75, 46.11], [-4.25, 1.8, 45.36], [-2.48, 2.84, 44.63], [-4.26, 1.78, 43.16], [-2.48, 2.83, 42.42], [-2.48, 0.74, 41.68], [-2.48, 2.82, 40.22], [-2.48, 0.74, 39.48], [-4.26, 1.79, 38.74], [-2.48, 0.73, 37.27], [-4.26, 1.78, 36.53], [-2.48, 2.83, 35.79], [-4.25, 1.71, 34.35], [-2.46, 2.79, 33.57], [-2.45, 0.81, 32.76], [-2.49, 2.92, 31.35], [-2.49, 0.69, 30.61], [-4.25, 1.62, 29.93]], "largest_force_eV_per_A": 0.076}, "run_times": ["structure search with the learned potential PET-MAD and D3 (226 atoms): 990 s on 16 vCPUs (AMD EPYC).", "r²SCAN+rVV10 potentials and edges of a bulk crystal in our DFT code, 2 runs (3 to 20 atoms): 3 to 6 s each on 16 vCPUs (AMD EPYC).", "HSE06 band edges of a bulk crystal in our DFT code, 2 runs (3 to 20 atoms): 7 to 8 s each on 16 vCPUs (AMD EPYC, Intel Xeon).", "r²SCAN+rVV10 relaxation of a slab in our DFT code, 3 runs (100 to 226 atoms): 119 to 1,700 s each on 16 vCPUs (AMD EPYC, Intel Xeon).", "r²SCAN+rVV10 single point of a slab in our DFT code, 3 runs (100 to 226 atoms): 37 to 224 s each on 16 vCPUs (AMD EPYC, Intel Xeon)."]}